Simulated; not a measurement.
{"series": "Thermal ALD on Ir(111) with chd", "what_changes": "the metal's precursor", "about": "These values are gathered from the members' own records, and the series may have further members that aren't given here. A pair of members is compared in the methods that have both. The methods disagree on it if two put it in opposite orders, each by more than any stated margin, and it's otherwise too close to tell if one is within that margin. Signs are counted likewise. A percentage is null where the mean size is within the margin. Agreement between methods doesn't show that they're right.", "quantities": [{"quantity": "the lowest temperature at which the film grows, limited or not, in K", "methods_and_checks": ["Our own mean-field simulations of thermal ALD on one face of the film, every 25 °C from 50 to 650 °C, with rate constants from plane-wave DFT: rev-vdW-DF2's structures and vibrations, and each functional's single points. Doses are 10 Pa of the precursor for 2 s and 100 Pa of each co-reactant for 10 s. optB88-vdW is close kin to rev-vdW-DF2, and RPBE has no dispersion, which can give a molecule a false barrier to landing. The model has only the film's own surface and buries free carbon only where a quantity says so, so it can miss the decomposition that ends a real window. It assumes that by-products never return, so that an uphill cycle can run, that a dose of Si or B limits itself, and that just one layer of a compound film can react in a cycle, and mixes freely. It also assumes that H and a co-reactant's own species don't crowd the precursor's, though in DFT's layers they do. Many windows rest on that, so a note gives rev-vdW-DF2's value with shared crowding where it differs. Each cycle has its own list of steps, whose choice can change a carbon-bearing precursor's growth hundreds of times, and decide whether there is any. A full layer can jam, since a step's products need their whole size in it, which can give a false lack of growth. Growth can be very sensitive to those sizes: making one residue 7% smaller cut one cycle's a hundredfold, and giving fragments that differ only in H their own sizes, in place of one, moved some onsets by over 200 K, in several functionals alike. Growth counts as the film's where it's near its composition, the precursor doesn't go on depositing with its residues, and no one foreign solid stays favoured, with over one atom a nm² of its foreign elements on the face, through all the doses (in unlimited growth, the precursor's) of the last cycle, or of most of the last ones where they swing. One usually is after some dose, so a real film may be impure. Growth doesn't count as self-limited where a longer dose of the precursor, or of a co-reactant with Al or Zn, was found to raise the deposit steeply, to several layers. All four functionals put every checked deposition from a halide, a carbonyl or RuO4 too far uphill, by about half of its enthalpy's mean size, so a lack of growth, or etching, may be false even where they agree. This model missed our pass mark against published processes (70% of each outcome right, and temperatures within 50 K, better than guessing their median and 75% in order). So did an earlier version, whose cases guided its changes. It ran at its own doses, on flat faces, and is fitted to no case, but wasn't built blind to any. Growth counted, self-limited or not, at any temperature that the paper tried, unless one foreign solid stayed favoured. The figures are rev-vdW-DF2's. Its new cases are too few for a pass. Of 6 processes that grew the metal, it grew it in 3, but all of those are just old cases with one more dose. In 6 that grew an oxide or a nitride, it grew no metal, but nothing else either. For 7 precursors, its temperatures of decomposition were a mean 219 K from the published ones (42% of the absolute temperature; +162 K with its sign), or 120 K (23%; +40 K) if their carbon can become graphite, against 85 K for guessing their median. Many of the published ones are only upper bounds, and one is disputed. On the old cases, which are no test of the changes, it grew the metal in 19 of the 24 that did (RPBE in 4, and rev-vdW-DF2 in 2 if every adsorbate crowds every other), and wrongly in 3 of the 11 that didn't. It was off by 78 K (16%; +58 K) in 18 lowest reported temperatures of growth, against 47 K for guessing, and by 267 K (50%; +255 K) in 8 of decomposition, or 126 K (24%; +37 K) with graphite, against 86 K. Temperatures outside 50 to 650 °C count as those ends, and without graphite 9 of the 15 precursors didn't decompose below 650 °C. Most of the processes that grew the metal burn the ligands of Ru, Rh or Ir, and none confirms the model's growth from a chloride, or of a silicide or an aluminide. The model also missed our pass mark on published processes for Co, Cu, Ni, Pt, W and four nitrides, with no silicide or aluminide among them. They were listed beforehand, but the model was then changed after runs on closely related cycles, and a few weren't calculated. In rev-vdW-DF2 it grew the metal in 13 of 15 that did (7 if every adsorbate crowds every other, and 4 in RPBE), though two of those were only a Cu precursor's own decomposition. The count stayed at 13 until more of nitrogen's steps were added, which made it 14, but that came after these results had been seen, so the gain is no test. It grew the metal in just 2 of 12 more that had been set aside as poorer tests. It grew a conducting nitride in 2 of 10 that did, and only from 450 °C. Of 28 that gave an oxide, another nitride or nothing, it wrongly grew the conductor in 11 (4 with that crowding), and nothing in 14. With O₂ or O₃ as the only co-reactant, all 12 processes of Co, Cu, Ni and W really gave oxides, but it gave the metal in 7. It was off by a mean 122 K (23% of the absolute temperature; +89 K with its sign) in 11 lowest reported temperatures of growth, most of all on the nitrides, against 79 K for guessing their median. In 11 temperatures of decomposition, many only bounds and none on Cu or Ni, it was off by 264 K (51%; +264 K), or 135 K (26%; +84 K) with graphite, against 66 K. Those figures count as 650 °C the 2 that didn't grow below that, and the 7 that didn't decompose (1 with graphite)."], "members": [{"member": "Ir(C2H4)2(acac)", "note": "None up to 923 K in rev-vdW-DF2, r²SCAN+rVV10, optB88-vdW and RPBE. With shared crowding, 498 K. How much of it would form wasn't calculated. The precursor's carbon has no sink in the model's main runs, so any that stays shuts the face, and limits the growth by assumption. A lack of deposition by the precursor alone, or a window's upper end, is therefore no sign that it's stable. In the other limit, if its carbon can also become graphite with no barrier, which may be too easy, the precursor alone first goes on depositing at 150 °C in rev-vdW-DF2. Only bare C atoms and chains become graphite, so any other fragments can jam the face, and delay that by over 100 K. At 275 °C in optB88-vdW the cycles don't settle, but swing, and their mean is given. Such swings need the model's uniform layer, and may not be real."}, {"member": "Ir(C2H4)2Cp", "note": "None up to 923 K in rev-vdW-DF2 and RPBE. With shared crowding, 498 K. The precursor's carbon has no sink in the model's main runs, so any that stays shuts the face, and limits the growth by assumption. A lack of deposition by the precursor alone, or a window's upper end, is therefore no sign that it's stable. In the other limit, if its carbon can also become graphite with no barrier, which may be too easy, the precursor alone first goes on depositing at 400 °C in rev-vdW-DF2. Only bare C atoms and chains become graphite, so any other fragments can jam the face, and delay that by over 100 K. At 250 °C in r²SCAN+rVV10 the cycles don't settle, but swing, and their mean is given. Such swings need the model's uniform layer, and may not be real.", "optB88-vdW": 448.0}, {"member": "Ir(CH2CHCH2)(CO)3", "note": "None up to 923 K in r²SCAN+rVV10 and RPBE. How much of it would form wasn't calculated. The precursor's carbon has no sink in the model's main runs, so any that stays shuts the face, and limits the growth by assumption. A lack of deposition by the precursor alone, or a window's upper end, is therefore no sign that it's stable. In the other limit, if its carbon can also become graphite with no barrier, which may be too easy, the precursor alone first goes on depositing at 75 °C in rev-vdW-DF2. Only bare C atoms and chains become graphite, so any other fragments can jam the face, and delay that by over 100 K. ", "rev-vdW-DF2": 348.0, "optB88-vdW": 348.0}, {"member": "Ir(CH2CHCH2)3", "note": "None up to 923 K in rev-vdW-DF2, optB88-vdW and RPBE. The cycles already deposit from 848 K in optB88-vdW (solid C), and only the favouring of that solid keeps this from counting. How much of it would form wasn't calculated. As the precursor lands, a ligand already lets go of much of its hold on the metal, so its binding includes that, and its first barriers aren't those of the whole molecule. Whether a search finds such a form is partly chance, and can make similar precursors' binding differ by over 2 eV. The precursor's carbon has no sink in the model's main runs, so any that stays shuts the face, and limits the growth by assumption. A lack of deposition by the precursor alone, or a window's upper end, is therefore no sign that it's stable. In the other limit, if its carbon can also become graphite with no barrier, which may be too easy, the precursor alone first goes on depositing at 200 °C in rev-vdW-DF2. Only bare C atoms and chains become graphite, so any other fragments can jam the face, and delay that by over 100 K."}, {"member": "Ir(CH2CHCHCH2)Cp", "note": "None up to 923 K in rev-vdW-DF2, optB88-vdW and RPBE. How much of it would form wasn't calculated. The precursor's carbon has no sink in the model's main runs, so any that stays shuts the face, and limits the growth by assumption. A lack of deposition by the precursor alone, or a window's upper end, is therefore no sign that it's stable. In the other limit, if its carbon can also become graphite with no barrier, which may be too easy, the precursor alone first goes on depositing at 475 °C in rev-vdW-DF2. Only bare C atoms and chains become graphite, so any other fragments can jam the face, and delay that by over 100 K. "}, {"member": "Ir(EtCp)(CO)2", "note": "None up to 923 K in rev-vdW-DF2, r²SCAN+rVV10 and RPBE. The cycles already deposit from 498 K in rev-vdW-DF2 (solid C), 723 K in r²SCAN+rVV10 (solid C) and 598 K in RPBE (solid C), and only the favouring of that solid keeps this from counting. How much of it would form wasn't calculated. At 525 and 575 °C in rev-vdW-DF2; 550 to 575 and 625 to 650 °C in r²SCAN+rVV10 the deposit rises in step with the precursor's dose, though the precursor alone deposits almost nothing. That run has only the shared steps, and may crowd the precursor's own O, N or Si differently, so either result may be false. As the precursor lands, a ligand already lets go of much of its hold on the metal, so its binding includes that, and its first barriers aren't those of the whole molecule. Whether a search finds such a form is partly chance, and can make similar precursors' binding differ by over 2 eV. The precursor's carbon has no sink in the model's main runs, so any that stays shuts the face, and limits the growth by assumption. A lack of deposition by the precursor alone, or a window's upper end, is therefore no sign that it's stable. In the other limit, if its carbon can also become graphite with no barrier, which may be too easy, the precursor alone first goes on depositing at 225 °C in rev-vdW-DF2. Only bare C atoms and chains become graphite, so any other fragments can jam the face, and delay that by over 100 K. Growth counts as self-limited at 275 to 325 and 375 to 500 °C in rev-vdW-DF2; 325 to 450 °C in optB88-vdW, though it's unlimited at a lower temperature. Only thresholds tell the two apart, so it may still rise in step with the dose. ", "optB88-vdW": 348.0}, {"member": "Ir(EtCp)(chd)", "note": "None up to 923 K in rev-vdW-DF2, r²SCAN+rVV10, optB88-vdW and RPBE. The precursor's carbon has no sink in the model's main runs, so any that stays shuts the face, and limits the growth by assumption. A lack of deposition by the precursor alone, or a window's upper end, is therefore no sign that it's stable. In the other limit, if its carbon can also become graphite with no barrier, which may be too easy, the precursor alone first goes on depositing at 350 °C in rev-vdW-DF2. Only bare C atoms and chains become graphite, so any other fragments can jam the face, and delay that by over 100 K."}, {"member": "Ir(EtCp)(cod)", "note": "None up to 923 K in rev-vdW-DF2, r²SCAN+rVV10, optB88-vdW and RPBE. The precursor's carbon has no sink in the model's main runs, so any that stays shuts the face, and limits the growth by assumption. A lack of deposition by the precursor alone, or a window's upper end, is therefore no sign that it's stable. In the other limit, if its carbon can also become graphite with no barrier, which may be too easy, the precursor alone first goes on depositing at 350 °C in rev-vdW-DF2. Only bare C atoms and chains become graphite, so any other fragments can jam the face, and delay that by over 100 K."}, {"member": "Ir(Me-amd)(CO)2", "note": "None up to 923 K in rev-vdW-DF2, optB88-vdW and RPBE. How much of it would form wasn't calculated. The precursor's carbon has no sink in the model's main runs, so any that stays shuts the face, and limits the growth by assumption. A lack of deposition by the precursor alone, or a window's upper end, is therefore no sign that it's stable. In the other limit, if its carbon can also become graphite with no barrier, which may be too easy, the precursor alone first goes on depositing at 175 °C in rev-vdW-DF2. Only bare C atoms and chains become graphite, so any other fragments can jam the face, and delay that by over 100 K. Growth counts as self-limited at 200 °C in rev-vdW-DF2, though it's unlimited at a lower temperature. Only thresholds tell the two apart, so it may still rise in step with the dose. At 250 to 275 °C in rev-vdW-DF2; 100 and 325 °C in r²SCAN+rVV10 the cycles don't settle, but swing, and their mean is given. Such swings need the model's uniform layer, and may not be real."}, {"member": "Ir(MeCp)(chd)", "note": "None up to 923 K in rev-vdW-DF2, r²SCAN+rVV10, optB88-vdW and RPBE. How much of it would form wasn't calculated. The precursor's carbon has no sink in the model's main runs, so any that stays shuts the face, and limits the growth by assumption. A lack of deposition by the precursor alone, or a window's upper end, is therefore no sign that it's stable. In the other limit, if its carbon can also become graphite with no barrier, which may be too easy, the precursor alone first goes on depositing at 425 °C in rev-vdW-DF2. Only bare C atoms and chains become graphite, so any other fragments can jam the face, and delay that by over 100 K."}, {"member": "Ir(MeCp)(cod)", "note": "None up to 923 K in rev-vdW-DF2, r²SCAN+rVV10, optB88-vdW and RPBE. The precursor's carbon has no sink in the model's main runs, so any that stays shuts the face, and limits the growth by assumption. A lack of deposition by the precursor alone, or a window's upper end, is therefore no sign that it's stable. In the other limit, if its carbon can also become graphite with no barrier, which may be too easy, the precursor alone first goes on depositing at 400 °C in rev-vdW-DF2. Only bare C atoms and chains become graphite, so any other fragments can jam the face, and delay that by over 100 K."}, {"member": "Ir(acac)(CO)2", "note": "None up to 923 K in rev-vdW-DF2, r²SCAN+rVV10, optB88-vdW and RPBE. With shared crowding, 498 K. How much of it would form wasn't calculated. The precursor's carbon has no sink in the model's main runs, so any that stays shuts the face, and limits the growth by assumption. A lack of deposition by the precursor alone, or a window's upper end, is therefore no sign that it's stable. In the other limit, if its carbon can also become graphite with no barrier, which may be too easy, the precursor alone first goes on depositing at 175 °C in rev-vdW-DF2. Only bare C atoms and chains become graphite, so any other fragments can jam the face, and delay that by over 100 K. At 275 °C in rev-vdW-DF2; 275 °C in optB88-vdW the cycles don't settle, but swing, and their mean is given. Such swings need the model's uniform layer, and may not be real."}, {"member": "Ir(acac)3", "note": "None up to 923 K in rev-vdW-DF2, r²SCAN+rVV10, optB88-vdW and RPBE. The precursor's carbon has no sink in the model's main runs, so any that stays shuts the face, and limits the growth by assumption. A lack of deposition by the precursor alone, or a window's upper end, is therefore no sign that it's stable. In the other limit, if its carbon can also become graphite with no barrier, which may be too easy, the precursor alone first goes on depositing at 225 °C in rev-vdW-DF2. Only bare C atoms and chains become graphite, so any other fragments can jam the face, and delay that by over 100 K."}, {"member": "Ir(cod)Cp", "note": "None up to 923 K in rev-vdW-DF2, r²SCAN+rVV10, optB88-vdW and RPBE. The precursor's carbon has no sink in the model's main runs, so any that stays shuts the face, and limits the growth by assumption. A lack of deposition by the precursor alone, or a window's upper end, is therefore no sign that it's stable. In the other limit, if its carbon can also become graphite with no barrier, which may be too easy, the precursor alone first goes on depositing at 450 °C in rev-vdW-DF2. Only bare C atoms and chains become graphite, so any other fragments can jam the face, and delay that by over 100 K."}, {"member": "Ir(hfac)(CO)2", "note": "None up to 923 K in rev-vdW-DF2, r²SCAN+rVV10, optB88-vdW and RPBE. With shared crowding, 523 K. How much of it would form wasn't calculated. The precursor's carbon has no sink in the model's main runs, so any that stays shuts the face, and limits the growth by assumption. A lack of deposition by the precursor alone, or a window's upper end, is therefore no sign that it's stable. In the other limit, if its carbon can also become graphite with no barrier, which may be too easy, the precursor alone still stops up to 650 °C in rev-vdW-DF2. Other residues, or fragments that don't reach bare C, can still shut the face, so that is no sign of stability either. "}, {"member": "IrCl(CO)3", "note": "How much of it would form wasn't calculated. The precursor's carbon has no sink in the model's main runs, so any that stays shuts the face, and limits the growth by assumption. A lack of deposition by the precursor alone, or a window's upper end, is therefore no sign that it's stable. In the other limit, if its carbon can also become graphite with no barrier, which may be too easy, the precursor alone first goes on depositing at 200 °C in rev-vdW-DF2. Only bare C atoms and chains become graphite, so any other fragments can jam the face, and delay that by over 100 K. IrCl3 (which is assumed to be as volatile as IrI3) leaves as fast as its vapour pressure in the model allows at 525 to 600 °C in rev-vdW-DF2; 575 to 650 °C in r²SCAN+rVV10; 550 to 650 °C in optB88-vdW. That rate is an upper bound, and the pressure can be several powers of ten off, so any etching, onset or end of growth there is unsure. At 200 °C in optB88-vdW the face grows under a layer of IrCl3*, whose volatility is assumed and whose size is rough, so that growth may be false.", "rev-vdW-DF2": 373.0, "optB88-vdW": 473.0, "RPBE": 473.0}, {"member": "IrCl3", "note": "None up to 923 K in rev-vdW-DF2 and r²SCAN+rVV10. With shared crowding, 473 K. The cycles already deposit from 523 K in rev-vdW-DF2 (solid C) and 598 K in r²SCAN+rVV10 (solid C), and only the favouring of that solid keeps this from counting. How much of it would form wasn't calculated. In rev-vdW-DF2, if it is as volatile as IrI3, IrCl3's dose is over 10,000 times its vapour pressure at 50 to 600 °C, so it would probably just condense there. The model doesn't let it, so any growth there may be false. Whether the film grows up to 400 °C in rev-vdW-DF2 is reversed if a metal atom can join or leave the film with one halogen, as at a kink.", "optB88-vdW": 473.0, "RPBE": 473.0}, {"member": "IrCp(CO)2", "note": "None up to 923 K in rev-vdW-DF2, r²SCAN+rVV10, optB88-vdW and RPBE. As the precursor lands, a ligand already lets go of much of its hold on the metal, so its binding includes that, and its first barriers aren't those of the whole molecule. Whether a search finds such a form is partly chance, and can make similar precursors' binding differ by over 2 eV. The precursor's carbon has no sink in the model's main runs, so any that stays shuts the face, and limits the growth by assumption. A lack of deposition by the precursor alone, or a window's upper end, is therefore no sign that it's stable. In the other limit, if its carbon can also become graphite with no barrier, which may be too easy, the precursor alone first goes on depositing at 450 °C in rev-vdW-DF2. Only bare C atoms and chains become graphite, so any other fragments can jam the face, and delay that by over 100 K."}, {"member": "IrF6", "note": "None up to 923 K in rev-vdW-DF2, r²SCAN+rVV10, optB88-vdW and RPBE. IrF4 leaves as fast as its vapour pressure in the model allows at 50 °C in optB88-vdW. That rate is an upper bound, and the pressure can be several powers of ten off, so any etching, onset or end of growth there is unsure. Up to 400 °C the film is etched as IrF4 in only some functionals (325 to 400 °C in RPBE), so that may be their error."}, {"member": "IrH(CO)4", "note": "The precursor's carbon has no sink in the model's main runs, so any that stays shuts the face, and limits the growth by assumption. A lack of deposition by the precursor alone, or a window's upper end, is therefore no sign that it's stable. In the other limit, if its carbon can also become graphite with no barrier, which may be too easy, the precursor alone first goes on depositing at 75 °C in rev-vdW-DF2. Only bare C atoms and chains become graphite, so any other fragments can jam the face, and delay that by over 100 K.", "rev-vdW-DF2": 348.0, "optB88-vdW": 348.0, "RPBE": 348.0}, {"member": "IrH(PF3)4", "note": "None up to 923 K in rev-vdW-DF2, optB88-vdW and RPBE."}]}, {"quantity": "the lowest temperature at which the precursor by itself goes on depositing its metal, or a carbide, nitride, oxide or phosphide of it, in K", "methods_and_checks": ["Our own mean-field simulations of thermal ALD on one face of the film, every 25 °C from 50 to 650 °C, with rate constants from plane-wave DFT: rev-vdW-DF2's structures and vibrations, and each functional's single points. Doses are 10 Pa of the precursor for 2 s and 100 Pa of each co-reactant for 10 s. optB88-vdW is close kin to rev-vdW-DF2, and RPBE has no dispersion, which can give a molecule a false barrier to landing. The model has only the film's own surface and buries free carbon only where a quantity says so, so it can miss the decomposition that ends a real window. It assumes that by-products never return, so that an uphill cycle can run, that a dose of Si or B limits itself, and that just one layer of a compound film can react in a cycle, and mixes freely. It also assumes that H and a co-reactant's own species don't crowd the precursor's, though in DFT's layers they do. Many windows rest on that, so a note gives rev-vdW-DF2's value with shared crowding where it differs. Each cycle has its own list of steps, whose choice can change a carbon-bearing precursor's growth hundreds of times, and decide whether there is any. A full layer can jam, since a step's products need their whole size in it, which can give a false lack of growth. Growth can be very sensitive to those sizes: making one residue 7% smaller cut one cycle's a hundredfold, and giving fragments that differ only in H their own sizes, in place of one, moved some onsets by over 200 K, in several functionals alike. Growth counts as the film's where it's near its composition, the precursor doesn't go on depositing with its residues, and no one foreign solid stays favoured, with over one atom a nm² of its foreign elements on the face, through all the doses (in unlimited growth, the precursor's) of the last cycle, or of most of the last ones where they swing. One usually is after some dose, so a real film may be impure. Growth doesn't count as self-limited where a longer dose of the precursor, or of a co-reactant with Al or Zn, was found to raise the deposit steeply, to several layers. All four functionals put every checked deposition from a halide, a carbonyl or RuO4 too far uphill, by about half of its enthalpy's mean size, so a lack of growth, or etching, may be false even where they agree. This model missed our pass mark against published processes (70% of each outcome right, and temperatures within 50 K, better than guessing their median and 75% in order). So did an earlier version, whose cases guided its changes. It ran at its own doses, on flat faces, and is fitted to no case, but wasn't built blind to any. Growth counted, self-limited or not, at any temperature that the paper tried, unless one foreign solid stayed favoured. The figures are rev-vdW-DF2's. Its new cases are too few for a pass. Of 6 processes that grew the metal, it grew it in 3, but all of those are just old cases with one more dose. In 6 that grew an oxide or a nitride, it grew no metal, but nothing else either. For 7 precursors, its temperatures of decomposition were a mean 219 K from the published ones (42% of the absolute temperature; +162 K with its sign), or 120 K (23%; +40 K) if their carbon can become graphite, against 85 K for guessing their median. Many of the published ones are only upper bounds, and one is disputed. On the old cases, which are no test of the changes, it grew the metal in 19 of the 24 that did (RPBE in 4, and rev-vdW-DF2 in 2 if every adsorbate crowds every other), and wrongly in 3 of the 11 that didn't. It was off by 78 K (16%; +58 K) in 18 lowest reported temperatures of growth, against 47 K for guessing, and by 267 K (50%; +255 K) in 8 of decomposition, or 126 K (24%; +37 K) with graphite, against 86 K. Temperatures outside 50 to 650 °C count as those ends, and without graphite 9 of the 15 precursors didn't decompose below 650 °C. Most of the processes that grew the metal burn the ligands of Ru, Rh or Ir, and none confirms the model's growth from a chloride, or of a silicide or an aluminide. The model also missed our pass mark on published processes for Co, Cu, Ni, Pt, W and four nitrides, with no silicide or aluminide among them. They were listed beforehand, but the model was then changed after runs on closely related cycles, and a few weren't calculated. In rev-vdW-DF2 it grew the metal in 13 of 15 that did (7 if every adsorbate crowds every other, and 4 in RPBE), though two of those were only a Cu precursor's own decomposition. The count stayed at 13 until more of nitrogen's steps were added, which made it 14, but that came after these results had been seen, so the gain is no test. It grew the metal in just 2 of 12 more that had been set aside as poorer tests. It grew a conducting nitride in 2 of 10 that did, and only from 450 °C. Of 28 that gave an oxide, another nitride or nothing, it wrongly grew the conductor in 11 (4 with that crowding), and nothing in 14. With O₂ or O₃ as the only co-reactant, all 12 processes of Co, Cu, Ni and W really gave oxides, but it gave the metal in 7. It was off by a mean 122 K (23% of the absolute temperature; +89 K with its sign) in 11 lowest reported temperatures of growth, most of all on the nitrides, against 79 K for guessing their median. In 11 temperatures of decomposition, many only bounds and none on Cu or Ni, it was off by 264 K (51%; +264 K), or 135 K (26%; +84 K) with graphite, against 66 K. Those figures count as 650 °C the 2 that didn't grow below that, and the 7 that didn't decompose (1 with graphite)."], "members": [{"member": "Ir(C2H4)2(acac)", "note": "No temperature can be given in RPBE. The precursor's carbon has no sink in the model's main runs, so any that stays shuts the face, and limits the growth by assumption. A lack of deposition by the precursor alone, or a window's upper end, is therefore no sign that it's stable. In the other limit, if its carbon can also become graphite with no barrier, which may be too easy, the precursor alone first goes on depositing at 150 °C in rev-vdW-DF2. Only bare C atoms and chains become graphite, so any other fragments can jam the face, and delay that by over 100 K.", "rev-vdW-DF2": 623.0, "r²SCAN+rVV10": 648.0, "optB88-vdW": 598.0}, {"member": "Ir(C2H4)2Cp", "note": "No temperature can be given in rev-vdW-DF2, r²SCAN+rVV10, optB88-vdW and RPBE. The precursor's carbon has no sink in the model's main runs, so any that stays shuts the face, and limits the growth by assumption. A lack of deposition by the precursor alone, or a window's upper end, is therefore no sign that it's stable. In the other limit, if its carbon can also become graphite with no barrier, which may be too easy, the precursor alone first goes on depositing at 400 °C in rev-vdW-DF2. Only bare C atoms and chains become graphite, so any other fragments can jam the face, and delay that by over 100 K."}, {"member": "Ir(CH2CHCH2)(CO)3", "note": "The precursor's carbon has no sink in the model's main runs, so any that stays shuts the face, and limits the growth by assumption. A lack of deposition by the precursor alone, or a window's upper end, is therefore no sign that it's stable. In the other limit, if its carbon can also become graphite with no barrier, which may be too easy, the precursor alone first goes on depositing at 75 °C in rev-vdW-DF2. Only bare C atoms and chains become graphite, so any other fragments can jam the face, and delay that by over 100 K.", "rev-vdW-DF2": 348.0, "r²SCAN+rVV10": 373.0, "optB88-vdW": 348.0, "RPBE": 473.0}, {"member": "Ir(CH2CHCH2)3", "note": "No temperature can be given in RPBE. With shared crowding, 623 K. As the precursor lands, a ligand already lets go of much of its hold on the metal, so its binding includes that, and its first barriers aren't those of the whole molecule. Whether a search finds such a form is partly chance, and can make similar precursors' binding differ by over 2 eV. The precursor's carbon has no sink in the model's main runs, so any that stays shuts the face, and limits the growth by assumption. A lack of deposition by the precursor alone, or a window's upper end, is therefore no sign that it's stable. In the other limit, if its carbon can also become graphite with no barrier, which may be too easy, the precursor alone first goes on depositing at 200 °C in rev-vdW-DF2. Only bare C atoms and chains become graphite, so any other fragments can jam the face, and delay that by over 100 K.", "rev-vdW-DF2": 673.0, "optB88-vdW": 648.0}, {"member": "Ir(CH2CHCHCH2)Cp", "note": "No temperature can be given in RPBE. With shared crowding, 773 K. The precursor's carbon has no sink in the model's main runs, so any that stays shuts the face, and limits the growth by assumption. A lack of deposition by the precursor alone, or a window's upper end, is therefore no sign that it's stable. In the other limit, if its carbon can also become graphite with no barrier, which may be too easy, the precursor alone first goes on depositing at 475 °C in rev-vdW-DF2. Only bare C atoms and chains become graphite, so any other fragments can jam the face, and delay that by over 100 K.", "rev-vdW-DF2": 848.0, "r²SCAN+rVV10": 873.0, "optB88-vdW": 848.0}, {"member": "Ir(EtCp)(CO)2", "note": "No temperature can be given in r²SCAN+rVV10. At 525 and 575 °C in rev-vdW-DF2; 550 to 575 and 625 to 650 °C in r²SCAN+rVV10 the deposit rises in step with the precursor's dose, though the precursor alone deposits almost nothing. That run has only the shared steps, and may crowd the precursor's own O, N or Si differently, so either result may be false. As the precursor lands, a ligand already lets go of much of its hold on the metal, so its binding includes that, and its first barriers aren't those of the whole molecule. Whether a search finds such a form is partly chance, and can make similar precursors' binding differ by over 2 eV. The precursor's carbon has no sink in the model's main runs, so any that stays shuts the face, and limits the growth by assumption. A lack of deposition by the precursor alone, or a window's upper end, is therefore no sign that it's stable. In the other limit, if its carbon can also become graphite with no barrier, which may be too easy, the precursor alone first goes on depositing at 225 °C in rev-vdW-DF2. Only bare C atoms and chains become graphite, so any other fragments can jam the face, and delay that by over 100 K.", "rev-vdW-DF2": 523.0, "optB88-vdW": 473.0, "RPBE": 598.0}, {"member": "Ir(EtCp)(chd)", "note": "No temperature can be given in rev-vdW-DF2, r²SCAN+rVV10, optB88-vdW and RPBE. The precursor's carbon has no sink in the model's main runs, so any that stays shuts the face, and limits the growth by assumption. A lack of deposition by the precursor alone, or a window's upper end, is therefore no sign that it's stable. In the other limit, if its carbon can also become graphite with no barrier, which may be too easy, the precursor alone first goes on depositing at 350 °C in rev-vdW-DF2. Only bare C atoms and chains become graphite, so any other fragments can jam the face, and delay that by over 100 K."}, {"member": "Ir(EtCp)(cod)", "note": "No temperature can be given in rev-vdW-DF2, r²SCAN+rVV10, optB88-vdW and RPBE. The precursor's carbon has no sink in the model's main runs, so any that stays shuts the face, and limits the growth by assumption. A lack of deposition by the precursor alone, or a window's upper end, is therefore no sign that it's stable. In the other limit, if its carbon can also become graphite with no barrier, which may be too easy, the precursor alone first goes on depositing at 350 °C in rev-vdW-DF2. Only bare C atoms and chains become graphite, so any other fragments can jam the face, and delay that by over 100 K."}, {"member": "Ir(Me-amd)(CO)2", "note": "The precursor's carbon has no sink in the model's main runs, so any that stays shuts the face, and limits the growth by assumption. A lack of deposition by the precursor alone, or a window's upper end, is therefore no sign that it's stable. In the other limit, if its carbon can also become graphite with no barrier, which may be too easy, the precursor alone first goes on depositing at 175 °C in rev-vdW-DF2. Only bare C atoms and chains become graphite, so any other fragments can jam the face, and delay that by over 100 K.", "rev-vdW-DF2": 523.0, "r²SCAN+rVV10": 548.0, "optB88-vdW": 448.0, "RPBE": 473.0}, {"member": "Ir(MeCp)(chd)", "note": "No temperature can be given in rev-vdW-DF2, r²SCAN+rVV10, optB88-vdW and RPBE. The precursor's carbon has no sink in the model's main runs, so any that stays shuts the face, and limits the growth by assumption. A lack of deposition by the precursor alone, or a window's upper end, is therefore no sign that it's stable. In the other limit, if its carbon can also become graphite with no barrier, which may be too easy, the precursor alone first goes on depositing at 425 °C in rev-vdW-DF2. Only bare C atoms and chains become graphite, so any other fragments can jam the face, and delay that by over 100 K."}, {"member": "Ir(MeCp)(cod)", "note": "No temperature can be given in rev-vdW-DF2, r²SCAN+rVV10, optB88-vdW and RPBE. The precursor's carbon has no sink in the model's main runs, so any that stays shuts the face, and limits the growth by assumption. A lack of deposition by the precursor alone, or a window's upper end, is therefore no sign that it's stable. In the other limit, if its carbon can also become graphite with no barrier, which may be too easy, the precursor alone first goes on depositing at 400 °C in rev-vdW-DF2. Only bare C atoms and chains become graphite, so any other fragments can jam the face, and delay that by over 100 K."}, {"member": "Ir(acac)(CO)2", "note": "No temperature can be given in RPBE. The precursor's carbon has no sink in the model's main runs, so any that stays shuts the face, and limits the growth by assumption. A lack of deposition by the precursor alone, or a window's upper end, is therefore no sign that it's stable. In the other limit, if its carbon can also become graphite with no barrier, which may be too easy, the precursor alone first goes on depositing at 175 °C in rev-vdW-DF2. Only bare C atoms and chains become graphite, so any other fragments can jam the face, and delay that by over 100 K.", "r²SCAN+rVV10": 598.0}, {"member": "Ir(acac)3", "note": "No temperature can be given in rev-vdW-DF2, r²SCAN+rVV10, optB88-vdW and RPBE. The precursor's carbon has no sink in the model's main runs, so any that stays shuts the face, and limits the growth by assumption. A lack of deposition by the precursor alone, or a window's upper end, is therefore no sign that it's stable. In the other limit, if its carbon can also become graphite with no barrier, which may be too easy, the precursor alone first goes on depositing at 225 °C in rev-vdW-DF2. Only bare C atoms and chains become graphite, so any other fragments can jam the face, and delay that by over 100 K."}, {"member": "Ir(cod)Cp", "note": "No temperature can be given in rev-vdW-DF2, r²SCAN+rVV10, optB88-vdW and RPBE. With shared crowding, 923 K. The precursor's carbon has no sink in the model's main runs, so any that stays shuts the face, and limits the growth by assumption. A lack of deposition by the precursor alone, or a window's upper end, is therefore no sign that it's stable. In the other limit, if its carbon can also become graphite with no barrier, which may be too easy, the precursor alone first goes on depositing at 450 °C in rev-vdW-DF2. Only bare C atoms and chains become graphite, so any other fragments can jam the face, and delay that by over 100 K."}, {"member": "Ir(hfac)(CO)2", "note": "No temperature can be given in rev-vdW-DF2, r²SCAN+rVV10, optB88-vdW and RPBE. The precursor's carbon has no sink in the model's main runs, so any that stays shuts the face, and limits the growth by assumption. A lack of deposition by the precursor alone, or a window's upper end, is therefore no sign that it's stable. In the other limit, if its carbon can also become graphite with no barrier, which may be too easy, the precursor alone still stops up to 650 °C in rev-vdW-DF2. Other residues, or fragments that don't reach bare C, can still shut the face, so that is no sign of stability either."}, {"member": "IrCl(CO)3", "note": "The precursor's carbon has no sink in the model's main runs, so any that stays shuts the face, and limits the growth by assumption. A lack of deposition by the precursor alone, or a window's upper end, is therefore no sign that it's stable. In the other limit, if its carbon can also become graphite with no barrier, which may be too easy, the precursor alone first goes on depositing at 200 °C in rev-vdW-DF2. Only bare C atoms and chains become graphite, so any other fragments can jam the face, and delay that by over 100 K. IrCl3 (which is assumed to be as volatile as IrI3) leaves as fast as its vapour pressure in the model allows at 525 to 600 °C in rev-vdW-DF2; 575 to 650 °C in r²SCAN+rVV10; 550 to 650 °C in optB88-vdW. That rate is an upper bound, and the pressure can be several powers of ten off, so any etching, onset or end of growth there is unsure.", "rev-vdW-DF2": 473.0, "r²SCAN+rVV10": 523.0, "optB88-vdW": 498.0, "RPBE": 498.0}, {"member": "IrCl3", "note": "In rev-vdW-DF2, if it is as volatile as IrI3, IrCl3's dose is over 10,000 times its vapour pressure at 50 to 600 °C, so it would probably just condense there. The model doesn't let it, so any growth there may be false.", "rev-vdW-DF2": 498.0, "r²SCAN+rVV10": 548.0, "optB88-vdW": 498.0, "RPBE": 498.0}, {"member": "IrCp(CO)2", "note": "No temperature can be given in rev-vdW-DF2, r²SCAN+rVV10, optB88-vdW and RPBE. As the precursor lands, a ligand already lets go of much of its hold on the metal, so its binding includes that, and its first barriers aren't those of the whole molecule. Whether a search finds such a form is partly chance, and can make similar precursors' binding differ by over 2 eV. The precursor's carbon has no sink in the model's main runs, so any that stays shuts the face, and limits the growth by assumption. A lack of deposition by the precursor alone, or a window's upper end, is therefore no sign that it's stable. In the other limit, if its carbon can also become graphite with no barrier, which may be too easy, the precursor alone first goes on depositing at 450 °C in rev-vdW-DF2. Only bare C atoms and chains become graphite, so any other fragments can jam the face, and delay that by over 100 K."}, {"member": "IrF6", "note": "None up to 923 K in rev-vdW-DF2, r²SCAN+rVV10, optB88-vdW and RPBE."}, {"member": "IrH(CO)4", "note": "The precursor's carbon has no sink in the model's main runs, so any that stays shuts the face, and limits the growth by assumption. A lack of deposition by the precursor alone, or a window's upper end, is therefore no sign that it's stable. In the other limit, if its carbon can also become graphite with no barrier, which may be too easy, the precursor alone first goes on depositing at 75 °C in rev-vdW-DF2. Only bare C atoms and chains become graphite, so any other fragments can jam the face, and delay that by over 100 K.", "rev-vdW-DF2": 348.0, "r²SCAN+rVV10": 373.0, "optB88-vdW": 348.0, "RPBE": 348.0}, {"member": "IrH(PF3)4", "note": "None up to 923 K in rev-vdW-DF2 and RPBE.", "r²SCAN+rVV10": 373.0, "optB88-vdW": 448.0}]}, {"quantity": "the lowest temperature at which one dose of the precursor by itself leaves a C atom a nm² in broken ligands, in K", "methods_and_checks": ["Our own mean-field simulations of thermal ALD on one face of the film, every 25 °C from 50 to 650 °C, with rate constants from plane-wave DFT: rev-vdW-DF2's structures and vibrations, and each functional's single points. Doses are 10 Pa of the precursor for 2 s and 100 Pa of each co-reactant for 10 s. optB88-vdW is close kin to rev-vdW-DF2, and RPBE has no dispersion, which can give a molecule a false barrier to landing. The model has only the film's own surface and buries free carbon only where a quantity says so, so it can miss the decomposition that ends a real window. It assumes that by-products never return, so that an uphill cycle can run, that a dose of Si or B limits itself, and that just one layer of a compound film can react in a cycle, and mixes freely. It also assumes that H and a co-reactant's own species don't crowd the precursor's, though in DFT's layers they do. Many windows rest on that, so a note gives rev-vdW-DF2's value with shared crowding where it differs. Each cycle has its own list of steps, whose choice can change a carbon-bearing precursor's growth hundreds of times, and decide whether there is any. A full layer can jam, since a step's products need their whole size in it, which can give a false lack of growth. Growth can be very sensitive to those sizes: making one residue 7% smaller cut one cycle's a hundredfold, and giving fragments that differ only in H their own sizes, in place of one, moved some onsets by over 200 K, in several functionals alike. Growth counts as the film's where it's near its composition, the precursor doesn't go on depositing with its residues, and no one foreign solid stays favoured, with over one atom a nm² of its foreign elements on the face, through all the doses (in unlimited growth, the precursor's) of the last cycle, or of most of the last ones where they swing. One usually is after some dose, so a real film may be impure. Growth doesn't count as self-limited where a longer dose of the precursor, or of a co-reactant with Al or Zn, was found to raise the deposit steeply, to several layers. All four functionals put every checked deposition from a halide, a carbonyl or RuO4 too far uphill, by about half of its enthalpy's mean size, so a lack of growth, or etching, may be false even where they agree. This model missed our pass mark against published processes (70% of each outcome right, and temperatures within 50 K, better than guessing their median and 75% in order). So did an earlier version, whose cases guided its changes. It ran at its own doses, on flat faces, and is fitted to no case, but wasn't built blind to any. Growth counted, self-limited or not, at any temperature that the paper tried, unless one foreign solid stayed favoured. The figures are rev-vdW-DF2's. Its new cases are too few for a pass. Of 6 processes that grew the metal, it grew it in 3, but all of those are just old cases with one more dose. In 6 that grew an oxide or a nitride, it grew no metal, but nothing else either. For 7 precursors, its temperatures of decomposition were a mean 219 K from the published ones (42% of the absolute temperature; +162 K with its sign), or 120 K (23%; +40 K) if their carbon can become graphite, against 85 K for guessing their median. Many of the published ones are only upper bounds, and one is disputed. On the old cases, which are no test of the changes, it grew the metal in 19 of the 24 that did (RPBE in 4, and rev-vdW-DF2 in 2 if every adsorbate crowds every other), and wrongly in 3 of the 11 that didn't. It was off by 78 K (16%; +58 K) in 18 lowest reported temperatures of growth, against 47 K for guessing, and by 267 K (50%; +255 K) in 8 of decomposition, or 126 K (24%; +37 K) with graphite, against 86 K. Temperatures outside 50 to 650 °C count as those ends, and without graphite 9 of the 15 precursors didn't decompose below 650 °C. Most of the processes that grew the metal burn the ligands of Ru, Rh or Ir, and none confirms the model's growth from a chloride, or of a silicide or an aluminide. The model also missed our pass mark on published processes for Co, Cu, Ni, Pt, W and four nitrides, with no silicide or aluminide among them. They were listed beforehand, but the model was then changed after runs on closely related cycles, and a few weren't calculated. In rev-vdW-DF2 it grew the metal in 13 of 15 that did (7 if every adsorbate crowds every other, and 4 in RPBE), though two of those were only a Cu precursor's own decomposition. The count stayed at 13 until more of nitrogen's steps were added, which made it 14, but that came after these results had been seen, so the gain is no test. It grew the metal in just 2 of 12 more that had been set aside as poorer tests. It grew a conducting nitride in 2 of 10 that did, and only from 450 °C. Of 28 that gave an oxide, another nitride or nothing, it wrongly grew the conductor in 11 (4 with that crowding), and nothing in 14. With O₂ or O₃ as the only co-reactant, all 12 processes of Co, Cu, Ni and W really gave oxides, but it gave the metal in 7. It was off by a mean 122 K (23% of the absolute temperature; +89 K with its sign) in 11 lowest reported temperatures of growth, most of all on the nitrides, against 79 K for guessing their median. In 11 temperatures of decomposition, many only bounds and none on Cu or Ni, it was off by 264 K (51%; +264 K), or 135 K (26%; +84 K) with graphite, against 66 K. Those figures count as 650 °C the 2 that didn't grow below that, and the 7 that didn't decompose (1 with graphite)."], "members": [{"member": "Ir(C2H4)2(acac)", "note": "None up to 923 K in RPBE. Perhaps lower in rev-vdW-DF2, r²SCAN+rVV10 and optB88-vdW. The precursor's carbon has no sink in the model's main runs, so any that stays shuts the face, and limits the growth by assumption. A lack of deposition by the precursor alone, or a window's upper end, is therefore no sign that it's stable. In the other limit, if its carbon can also become graphite with no barrier, which may be too easy, the precursor alone first goes on depositing at 150 °C in rev-vdW-DF2. Only bare C atoms and chains become graphite, so any other fragments can jam the face, and delay that by over 100 K."}, {"member": "Ir(C2H4)2Cp", "note": "None up to 923 K in RPBE. Perhaps lower in rev-vdW-DF2, r²SCAN+rVV10 and optB88-vdW. The precursor's carbon has no sink in the model's main runs, so any that stays shuts the face, and limits the growth by assumption. A lack of deposition by the precursor alone, or a window's upper end, is therefore no sign that it's stable. In the other limit, if its carbon can also become graphite with no barrier, which may be too easy, the precursor alone first goes on depositing at 400 °C in rev-vdW-DF2. Only bare C atoms and chains become graphite, so any other fragments can jam the face, and delay that by over 100 K."}, {"member": "Ir(CH2CHCH2)(CO)3", "note": "Perhaps lower in rev-vdW-DF2, r²SCAN+rVV10 and optB88-vdW. The precursor's carbon has no sink in the model's main runs, so any that stays shuts the face, and limits the growth by assumption. A lack of deposition by the precursor alone, or a window's upper end, is therefore no sign that it's stable. In the other limit, if its carbon can also become graphite with no barrier, which may be too easy, the precursor alone first goes on depositing at 75 °C in rev-vdW-DF2. Only bare C atoms and chains become graphite, so any other fragments can jam the face, and delay that by over 100 K.", "RPBE": 498.0}, {"member": "Ir(CH2CHCH2)3", "note": "None up to 923 K in RPBE. Perhaps lower in rev-vdW-DF2, r²SCAN+rVV10 and optB88-vdW. As the precursor lands, a ligand already lets go of much of its hold on the metal, so its binding includes that, and its first barriers aren't those of the whole molecule. Whether a search finds such a form is partly chance, and can make similar precursors' binding differ by over 2 eV. The precursor's carbon has no sink in the model's main runs, so any that stays shuts the face, and limits the growth by assumption. A lack of deposition by the precursor alone, or a window's upper end, is therefore no sign that it's stable. In the other limit, if its carbon can also become graphite with no barrier, which may be too easy, the precursor alone first goes on depositing at 200 °C in rev-vdW-DF2. Only bare C atoms and chains become graphite, so any other fragments can jam the face, and delay that by over 100 K."}, {"member": "Ir(CH2CHCHCH2)Cp", "note": "None up to 923 K in RPBE. Perhaps lower in rev-vdW-DF2, r²SCAN+rVV10 and optB88-vdW. The precursor's carbon has no sink in the model's main runs, so any that stays shuts the face, and limits the growth by assumption. A lack of deposition by the precursor alone, or a window's upper end, is therefore no sign that it's stable. In the other limit, if its carbon can also become graphite with no barrier, which may be too easy, the precursor alone first goes on depositing at 475 °C in rev-vdW-DF2. Only bare C atoms and chains become graphite, so any other fragments can jam the face, and delay that by over 100 K."}, {"member": "Ir(EtCp)(CO)2", "note": "Perhaps lower in rev-vdW-DF2, r²SCAN+rVV10 and optB88-vdW. At 525 and 575 °C in rev-vdW-DF2; 550 to 575 and 625 to 650 °C in r²SCAN+rVV10 the deposit rises in step with the precursor's dose, though the precursor alone deposits almost nothing. That run has only the shared steps, and may crowd the precursor's own O, N or Si differently, so either result may be false. As the precursor lands, a ligand already lets go of much of its hold on the metal, so its binding includes that, and its first barriers aren't those of the whole molecule. Whether a search finds such a form is partly chance, and can make similar precursors' binding differ by over 2 eV. The precursor's carbon has no sink in the model's main runs, so any that stays shuts the face, and limits the growth by assumption. A lack of deposition by the precursor alone, or a window's upper end, is therefore no sign that it's stable. In the other limit, if its carbon can also become graphite with no barrier, which may be too easy, the precursor alone first goes on depositing at 225 °C in rev-vdW-DF2. Only bare C atoms and chains become graphite, so any other fragments can jam the face, and delay that by over 100 K.", "RPBE": 523.0}, {"member": "Ir(EtCp)(chd)", "note": "None up to 923 K in RPBE. Perhaps lower in rev-vdW-DF2, r²SCAN+rVV10 and optB88-vdW. The precursor's carbon has no sink in the model's main runs, so any that stays shuts the face, and limits the growth by assumption. A lack of deposition by the precursor alone, or a window's upper end, is therefore no sign that it's stable. In the other limit, if its carbon can also become graphite with no barrier, which may be too easy, the precursor alone first goes on depositing at 350 °C in rev-vdW-DF2. Only bare C atoms and chains become graphite, so any other fragments can jam the face, and delay that by over 100 K."}, {"member": "Ir(EtCp)(cod)", "note": "None up to 923 K in RPBE. Perhaps lower in rev-vdW-DF2, r²SCAN+rVV10 and optB88-vdW. The precursor's carbon has no sink in the model's main runs, so any that stays shuts the face, and limits the growth by assumption. A lack of deposition by the precursor alone, or a window's upper end, is therefore no sign that it's stable. In the other limit, if its carbon can also become graphite with no barrier, which may be too easy, the precursor alone first goes on depositing at 350 °C in rev-vdW-DF2. Only bare C atoms and chains become graphite, so any other fragments can jam the face, and delay that by over 100 K."}, {"member": "Ir(Me-amd)(CO)2", "note": "Perhaps lower in rev-vdW-DF2, r²SCAN+rVV10 and optB88-vdW. The precursor's carbon has no sink in the model's main runs, so any that stays shuts the face, and limits the growth by assumption. A lack of deposition by the precursor alone, or a window's upper end, is therefore no sign that it's stable. In the other limit, if its carbon can also become graphite with no barrier, which may be too easy, the precursor alone first goes on depositing at 175 °C in rev-vdW-DF2. Only bare C atoms and chains become graphite, so any other fragments can jam the face, and delay that by over 100 K.", "RPBE": 448.0}, {"member": "Ir(MeCp)(chd)", "note": "None up to 923 K in RPBE. Perhaps lower in rev-vdW-DF2, r²SCAN+rVV10 and optB88-vdW. The precursor's carbon has no sink in the model's main runs, so any that stays shuts the face, and limits the growth by assumption. A lack of deposition by the precursor alone, or a window's upper end, is therefore no sign that it's stable. In the other limit, if its carbon can also become graphite with no barrier, which may be too easy, the precursor alone first goes on depositing at 425 °C in rev-vdW-DF2. Only bare C atoms and chains become graphite, so any other fragments can jam the face, and delay that by over 100 K."}, {"member": "Ir(MeCp)(cod)", "note": "None up to 923 K in RPBE. Perhaps lower in rev-vdW-DF2, r²SCAN+rVV10 and optB88-vdW. The precursor's carbon has no sink in the model's main runs, so any that stays shuts the face, and limits the growth by assumption. A lack of deposition by the precursor alone, or a window's upper end, is therefore no sign that it's stable. In the other limit, if its carbon can also become graphite with no barrier, which may be too easy, the precursor alone first goes on depositing at 400 °C in rev-vdW-DF2. Only bare C atoms and chains become graphite, so any other fragments can jam the face, and delay that by over 100 K."}, {"member": "Ir(acac)(CO)2", "note": "None up to 923 K in RPBE. Perhaps lower in rev-vdW-DF2, r²SCAN+rVV10 and optB88-vdW. The precursor's carbon has no sink in the model's main runs, so any that stays shuts the face, and limits the growth by assumption. A lack of deposition by the precursor alone, or a window's upper end, is therefore no sign that it's stable. In the other limit, if its carbon can also become graphite with no barrier, which may be too easy, the precursor alone first goes on depositing at 175 °C in rev-vdW-DF2. Only bare C atoms and chains become graphite, so any other fragments can jam the face, and delay that by over 100 K."}, {"member": "Ir(acac)3", "note": "None up to 923 K in RPBE. Perhaps lower in rev-vdW-DF2, r²SCAN+rVV10 and optB88-vdW. The precursor's carbon has no sink in the model's main runs, so any that stays shuts the face, and limits the growth by assumption. A lack of deposition by the precursor alone, or a window's upper end, is therefore no sign that it's stable. In the other limit, if its carbon can also become graphite with no barrier, which may be too easy, the precursor alone first goes on depositing at 225 °C in rev-vdW-DF2. Only bare C atoms and chains become graphite, so any other fragments can jam the face, and delay that by over 100 K."}, {"member": "Ir(cod)Cp", "note": "None up to 923 K in RPBE. Perhaps lower in rev-vdW-DF2, r²SCAN+rVV10 and optB88-vdW. The precursor's carbon has no sink in the model's main runs, so any that stays shuts the face, and limits the growth by assumption. A lack of deposition by the precursor alone, or a window's upper end, is therefore no sign that it's stable. In the other limit, if its carbon can also become graphite with no barrier, which may be too easy, the precursor alone first goes on depositing at 450 °C in rev-vdW-DF2. Only bare C atoms and chains become graphite, so any other fragments can jam the face, and delay that by over 100 K."}, {"member": "Ir(hfac)(CO)2", "note": "None up to 923 K in RPBE. Perhaps lower in rev-vdW-DF2, r²SCAN+rVV10 and optB88-vdW. The precursor's carbon has no sink in the model's main runs, so any that stays shuts the face, and limits the growth by assumption. A lack of deposition by the precursor alone, or a window's upper end, is therefore no sign that it's stable. In the other limit, if its carbon can also become graphite with no barrier, which may be too easy, the precursor alone still stops up to 650 °C in rev-vdW-DF2. Other residues, or fragments that don't reach bare C, can still shut the face, so that is no sign of stability either."}, {"member": "IrCl(CO)3", "note": "None up to 923 K in rev-vdW-DF2, r²SCAN+rVV10, optB88-vdW and RPBE. The precursor's carbon has no sink in the model's main runs, so any that stays shuts the face, and limits the growth by assumption. A lack of deposition by the precursor alone, or a window's upper end, is therefore no sign that it's stable. In the other limit, if its carbon can also become graphite with no barrier, which may be too easy, the precursor alone first goes on depositing at 200 °C in rev-vdW-DF2. Only bare C atoms and chains become graphite, so any other fragments can jam the face, and delay that by over 100 K. IrCl3 (which is assumed to be as volatile as IrI3) leaves as fast as its vapour pressure in the model allows at 525 to 600 °C in rev-vdW-DF2; 575 to 650 °C in r²SCAN+rVV10; 550 to 650 °C in optB88-vdW. That rate is an upper bound, and the pressure can be several powers of ten off, so any etching, onset or end of growth there is unsure."}, {"member": "IrCp(CO)2", "note": "Perhaps lower in rev-vdW-DF2, r²SCAN+rVV10 and optB88-vdW. As the precursor lands, a ligand already lets go of much of its hold on the metal, so its binding includes that, and its first barriers aren't those of the whole molecule. Whether a search finds such a form is partly chance, and can make similar precursors' binding differ by over 2 eV. The precursor's carbon has no sink in the model's main runs, so any that stays shuts the face, and limits the growth by assumption. A lack of deposition by the precursor alone, or a window's upper end, is therefore no sign that it's stable. In the other limit, if its carbon can also become graphite with no barrier, which may be too easy, the precursor alone first goes on depositing at 450 °C in rev-vdW-DF2. Only bare C atoms and chains become graphite, so any other fragments can jam the face, and delay that by over 100 K.", "RPBE": 598.0}, {"member": "IrH(CO)4", "note": "None up to 923 K in rev-vdW-DF2, r²SCAN+rVV10, optB88-vdW and RPBE. The precursor's carbon has no sink in the model's main runs, so any that stays shuts the face, and limits the growth by assumption. A lack of deposition by the precursor alone, or a window's upper end, is therefore no sign that it's stable. In the other limit, if its carbon can also become graphite with no barrier, which may be too easy, the precursor alone first goes on depositing at 75 °C in rev-vdW-DF2. Only bare C atoms and chains become graphite, so any other fragments can jam the face, and delay that by over 100 K."}]}, {"quantity": "the lowest temperature at which the precursor by itself goes on depositing if its carbon can also become graphite with no barrier, in K", "methods_and_checks": ["Our own mean-field simulations of thermal ALD on one face of the film, every 25 °C from 50 to 650 °C, with rate constants from plane-wave DFT: rev-vdW-DF2's structures and vibrations, and each functional's single points. Doses are 10 Pa of the precursor for 2 s and 100 Pa of each co-reactant for 10 s. optB88-vdW is close kin to rev-vdW-DF2, and RPBE has no dispersion, which can give a molecule a false barrier to landing. The model has only the film's own surface and buries free carbon only where a quantity says so, so it can miss the decomposition that ends a real window. It assumes that by-products never return, so that an uphill cycle can run, that a dose of Si or B limits itself, and that just one layer of a compound film can react in a cycle, and mixes freely. It also assumes that H and a co-reactant's own species don't crowd the precursor's, though in DFT's layers they do. Many windows rest on that, so a note gives rev-vdW-DF2's value with shared crowding where it differs. Each cycle has its own list of steps, whose choice can change a carbon-bearing precursor's growth hundreds of times, and decide whether there is any. A full layer can jam, since a step's products need their whole size in it, which can give a false lack of growth. Growth can be very sensitive to those sizes: making one residue 7% smaller cut one cycle's a hundredfold, and giving fragments that differ only in H their own sizes, in place of one, moved some onsets by over 200 K, in several functionals alike. Growth counts as the film's where it's near its composition, the precursor doesn't go on depositing with its residues, and no one foreign solid stays favoured, with over one atom a nm² of its foreign elements on the face, through all the doses (in unlimited growth, the precursor's) of the last cycle, or of most of the last ones where they swing. One usually is after some dose, so a real film may be impure. Growth doesn't count as self-limited where a longer dose of the precursor, or of a co-reactant with Al or Zn, was found to raise the deposit steeply, to several layers. All four functionals put every checked deposition from a halide, a carbonyl or RuO4 too far uphill, by about half of its enthalpy's mean size, so a lack of growth, or etching, may be false even where they agree. This model missed our pass mark against published processes (70% of each outcome right, and temperatures within 50 K, better than guessing their median and 75% in order). So did an earlier version, whose cases guided its changes. It ran at its own doses, on flat faces, and is fitted to no case, but wasn't built blind to any. Growth counted, self-limited or not, at any temperature that the paper tried, unless one foreign solid stayed favoured. The figures are rev-vdW-DF2's. Its new cases are too few for a pass. Of 6 processes that grew the metal, it grew it in 3, but all of those are just old cases with one more dose. In 6 that grew an oxide or a nitride, it grew no metal, but nothing else either. For 7 precursors, its temperatures of decomposition were a mean 219 K from the published ones (42% of the absolute temperature; +162 K with its sign), or 120 K (23%; +40 K) if their carbon can become graphite, against 85 K for guessing their median. Many of the published ones are only upper bounds, and one is disputed. On the old cases, which are no test of the changes, it grew the metal in 19 of the 24 that did (RPBE in 4, and rev-vdW-DF2 in 2 if every adsorbate crowds every other), and wrongly in 3 of the 11 that didn't. It was off by 78 K (16%; +58 K) in 18 lowest reported temperatures of growth, against 47 K for guessing, and by 267 K (50%; +255 K) in 8 of decomposition, or 126 K (24%; +37 K) with graphite, against 86 K. Temperatures outside 50 to 650 °C count as those ends, and without graphite 9 of the 15 precursors didn't decompose below 650 °C. Most of the processes that grew the metal burn the ligands of Ru, Rh or Ir, and none confirms the model's growth from a chloride, or of a silicide or an aluminide. The model also missed our pass mark on published processes for Co, Cu, Ni, Pt, W and four nitrides, with no silicide or aluminide among them. They were listed beforehand, but the model was then changed after runs on closely related cycles, and a few weren't calculated. In rev-vdW-DF2 it grew the metal in 13 of 15 that did (7 if every adsorbate crowds every other, and 4 in RPBE), though two of those were only a Cu precursor's own decomposition. The count stayed at 13 until more of nitrogen's steps were added, which made it 14, but that came after these results had been seen, so the gain is no test. It grew the metal in just 2 of 12 more that had been set aside as poorer tests. It grew a conducting nitride in 2 of 10 that did, and only from 450 °C. Of 28 that gave an oxide, another nitride or nothing, it wrongly grew the conductor in 11 (4 with that crowding), and nothing in 14. With O₂ or O₃ as the only co-reactant, all 12 processes of Co, Cu, Ni and W really gave oxides, but it gave the metal in 7. It was off by a mean 122 K (23% of the absolute temperature; +89 K with its sign) in 11 lowest reported temperatures of growth, most of all on the nitrides, against 79 K for guessing their median. In 11 temperatures of decomposition, many only bounds and none on Cu or Ni, it was off by 264 K (51%; +264 K), or 135 K (26%; +84 K) with graphite, against 66 K. Those figures count as 650 °C the 2 that didn't grow below that, and the 7 that didn't decompose (1 with graphite)."], "members": [{"member": "Ir(C2H4)2(acac)", "note": "No temperature can be given in RPBE. The precursor's carbon has no sink in the model's main runs, so any that stays shuts the face, and limits the growth by assumption. A lack of deposition by the precursor alone, or a window's upper end, is therefore no sign that it's stable. In the other limit, if its carbon can also become graphite with no barrier, which may be too easy, the precursor alone first goes on depositing at 150 °C in rev-vdW-DF2. Only bare C atoms and chains become graphite, so any other fragments can jam the face, and delay that by over 100 K.", "rev-vdW-DF2": 423.0, "r²SCAN+rVV10": 473.0, "optB88-vdW": 423.0}, {"member": "Ir(C2H4)2Cp", "note": "No temperature can be given in RPBE. The precursor's carbon has no sink in the model's main runs, so any that stays shuts the face, and limits the growth by assumption. A lack of deposition by the precursor alone, or a window's upper end, is therefore no sign that it's stable. In the other limit, if its carbon can also become graphite with no barrier, which may be too easy, the precursor alone first goes on depositing at 400 °C in rev-vdW-DF2. Only bare C atoms and chains become graphite, so any other fragments can jam the face, and delay that by over 100 K.", "rev-vdW-DF2": 673.0, "r²SCAN+rVV10": 698.0, "optB88-vdW": 673.0}, {"member": "Ir(CH2CHCH2)(CO)3", "note": "The precursor's carbon has no sink in the model's main runs, so any that stays shuts the face, and limits the growth by assumption. A lack of deposition by the precursor alone, or a window's upper end, is therefore no sign that it's stable. In the other limit, if its carbon can also become graphite with no barrier, which may be too easy, the precursor alone first goes on depositing at 75 °C in rev-vdW-DF2. Only bare C atoms and chains become graphite, so any other fragments can jam the face, and delay that by over 100 K.", "rev-vdW-DF2": 348.0, "r²SCAN+rVV10": 373.0, "optB88-vdW": 348.0, "RPBE": 473.0}, {"member": "Ir(CH2CHCH2)3", "note": "No temperature can be given in RPBE. As the precursor lands, a ligand already lets go of much of its hold on the metal, so its binding includes that, and its first barriers aren't those of the whole molecule. Whether a search finds such a form is partly chance, and can make similar precursors' binding differ by over 2 eV. The precursor's carbon has no sink in the model's main runs, so any that stays shuts the face, and limits the growth by assumption. A lack of deposition by the precursor alone, or a window's upper end, is therefore no sign that it's stable. In the other limit, if its carbon can also become graphite with no barrier, which may be too easy, the precursor alone first goes on depositing at 200 °C in rev-vdW-DF2. Only bare C atoms and chains become graphite, so any other fragments can jam the face, and delay that by over 100 K.", "rev-vdW-DF2": 473.0, "r²SCAN+rVV10": 523.0, "optB88-vdW": 473.0}, {"member": "Ir(CH2CHCHCH2)Cp", "note": "No temperature can be given in RPBE. With shared crowding, 723 K. The precursor's carbon has no sink in the model's main runs, so any that stays shuts the face, and limits the growth by assumption. A lack of deposition by the precursor alone, or a window's upper end, is therefore no sign that it's stable. In the other limit, if its carbon can also become graphite with no barrier, which may be too easy, the precursor alone first goes on depositing at 475 °C in rev-vdW-DF2. Only bare C atoms and chains become graphite, so any other fragments can jam the face, and delay that by over 100 K.", "rev-vdW-DF2": 748.0, "r²SCAN+rVV10": 773.0, "optB88-vdW": 748.0}, {"member": "Ir(EtCp)(CO)2", "note": "At 525 and 575 °C in rev-vdW-DF2; 550 to 575 and 625 to 650 °C in r²SCAN+rVV10 the deposit rises in step with the precursor's dose, though the precursor alone deposits almost nothing. That run has only the shared steps, and may crowd the precursor's own O, N or Si differently, so either result may be false. As the precursor lands, a ligand already lets go of much of its hold on the metal, so its binding includes that, and its first barriers aren't those of the whole molecule. Whether a search finds such a form is partly chance, and can make similar precursors' binding differ by over 2 eV. The precursor's carbon has no sink in the model's main runs, so any that stays shuts the face, and limits the growth by assumption. A lack of deposition by the precursor alone, or a window's upper end, is therefore no sign that it's stable. In the other limit, if its carbon can also become graphite with no barrier, which may be too easy, the precursor alone first goes on depositing at 225 °C in rev-vdW-DF2. Only bare C atoms and chains become graphite, so any other fragments can jam the face, and delay that by over 100 K.", "rev-vdW-DF2": 498.0, "optB88-vdW": 473.0, "RPBE": 598.0}, {"member": "Ir(EtCp)(chd)", "note": "No temperature can be given in RPBE. The precursor's carbon has no sink in the model's main runs, so any that stays shuts the face, and limits the growth by assumption. A lack of deposition by the precursor alone, or a window's upper end, is therefore no sign that it's stable. In the other limit, if its carbon can also become graphite with no barrier, which may be too easy, the precursor alone first goes on depositing at 350 °C in rev-vdW-DF2. Only bare C atoms and chains become graphite, so any other fragments can jam the face, and delay that by over 100 K.", "rev-vdW-DF2": 623.0, "r²SCAN+rVV10": 673.0, "optB88-vdW": 623.0}, {"member": "Ir(EtCp)(cod)", "note": "No temperature can be given in RPBE. The precursor's carbon has no sink in the model's main runs, so any that stays shuts the face, and limits the growth by assumption. A lack of deposition by the precursor alone, or a window's upper end, is therefore no sign that it's stable. In the other limit, if its carbon can also become graphite with no barrier, which may be too easy, the precursor alone first goes on depositing at 350 °C in rev-vdW-DF2. Only bare C atoms and chains become graphite, so any other fragments can jam the face, and delay that by over 100 K.", "rev-vdW-DF2": 623.0, "r²SCAN+rVV10": 698.0, "optB88-vdW": 623.0}, {"member": "Ir(Me-amd)(CO)2", "note": "The precursor's carbon has no sink in the model's main runs, so any that stays shuts the face, and limits the growth by assumption. A lack of deposition by the precursor alone, or a window's upper end, is therefore no sign that it's stable. In the other limit, if its carbon can also become graphite with no barrier, which may be too easy, the precursor alone first goes on depositing at 175 °C in rev-vdW-DF2. Only bare C atoms and chains become graphite, so any other fragments can jam the face, and delay that by over 100 K.", "rev-vdW-DF2": 448.0, "r²SCAN+rVV10": 498.0, "optB88-vdW": 448.0, "RPBE": 473.0}, {"member": "Ir(MeCp)(chd)", "note": "No temperature can be given in RPBE. With shared crowding, 673 K. The precursor's carbon has no sink in the model's main runs, so any that stays shuts the face, and limits the growth by assumption. A lack of deposition by the precursor alone, or a window's upper end, is therefore no sign that it's stable. In the other limit, if its carbon can also become graphite with no barrier, which may be too easy, the precursor alone first goes on depositing at 425 °C in rev-vdW-DF2. Only bare C atoms and chains become graphite, so any other fragments can jam the face, and delay that by over 100 K.", "rev-vdW-DF2": 698.0, "r²SCAN+rVV10": 748.0, "optB88-vdW": 673.0}, {"member": "Ir(MeCp)(cod)", "note": "No temperature can be given in RPBE. With shared crowding, 648 K. The precursor's carbon has no sink in the model's main runs, so any that stays shuts the face, and limits the growth by assumption. A lack of deposition by the precursor alone, or a window's upper end, is therefore no sign that it's stable. In the other limit, if its carbon can also become graphite with no barrier, which may be too easy, the precursor alone first goes on depositing at 400 °C in rev-vdW-DF2. Only bare C atoms and chains become graphite, so any other fragments can jam the face, and delay that by over 100 K.", "rev-vdW-DF2": 673.0, "r²SCAN+rVV10": 673.0, "optB88-vdW": 773.0}, {"member": "Ir(acac)(CO)2", "note": "The precursor's carbon has no sink in the model's main runs, so any that stays shuts the face, and limits the growth by assumption. A lack of deposition by the precursor alone, or a window's upper end, is therefore no sign that it's stable. In the other limit, if its carbon can also become graphite with no barrier, which may be too easy, the precursor alone first goes on depositing at 175 °C in rev-vdW-DF2. Only bare C atoms and chains become graphite, so any other fragments can jam the face, and delay that by over 100 K.", "rev-vdW-DF2": 448.0, "r²SCAN+rVV10": 473.0, "optB88-vdW": 448.0, "RPBE": 523.0}, {"member": "Ir(acac)3", "note": "No temperature can be given in RPBE. The precursor's carbon has no sink in the model's main runs, so any that stays shuts the face, and limits the growth by assumption. A lack of deposition by the precursor alone, or a window's upper end, is therefore no sign that it's stable. In the other limit, if its carbon can also become graphite with no barrier, which may be too easy, the precursor alone first goes on depositing at 225 °C in rev-vdW-DF2. Only bare C atoms and chains become graphite, so any other fragments can jam the face, and delay that by over 100 K.", "rev-vdW-DF2": 498.0, "r²SCAN+rVV10": 548.0, "optB88-vdW": 498.0}, {"member": "Ir(cod)Cp", "note": "No temperature can be given in RPBE. With shared crowding, 698 K. The precursor's carbon has no sink in the model's main runs, so any that stays shuts the face, and limits the growth by assumption. A lack of deposition by the precursor alone, or a window's upper end, is therefore no sign that it's stable. In the other limit, if its carbon can also become graphite with no barrier, which may be too easy, the precursor alone first goes on depositing at 450 °C in rev-vdW-DF2. Only bare C atoms and chains become graphite, so any other fragments can jam the face, and delay that by over 100 K.", "rev-vdW-DF2": 723.0, "r²SCAN+rVV10": 773.0, "optB88-vdW": 748.0}, {"member": "Ir(hfac)(CO)2", "note": "No temperature can be given in rev-vdW-DF2, r²SCAN+rVV10, optB88-vdW and RPBE. The precursor's carbon has no sink in the model's main runs, so any that stays shuts the face, and limits the growth by assumption. A lack of deposition by the precursor alone, or a window's upper end, is therefore no sign that it's stable. In the other limit, if its carbon can also become graphite with no barrier, which may be too easy, the precursor alone still stops up to 650 °C in rev-vdW-DF2. Other residues, or fragments that don't reach bare C, can still shut the face, so that is no sign of stability either."}, {"member": "IrCl(CO)3", "note": "The precursor's carbon has no sink in the model's main runs, so any that stays shuts the face, and limits the growth by assumption. A lack of deposition by the precursor alone, or a window's upper end, is therefore no sign that it's stable. In the other limit, if its carbon can also become graphite with no barrier, which may be too easy, the precursor alone first goes on depositing at 200 °C in rev-vdW-DF2. Only bare C atoms and chains become graphite, so any other fragments can jam the face, and delay that by over 100 K. IrCl3 (which is assumed to be as volatile as IrI3) leaves as fast as its vapour pressure in the model allows at 525 to 600 °C in rev-vdW-DF2; 575 to 650 °C in r²SCAN+rVV10; 550 to 650 °C in optB88-vdW. That rate is an upper bound, and the pressure can be several powers of ten off, so any etching, onset or end of growth there is unsure.", "rev-vdW-DF2": 473.0, "r²SCAN+rVV10": 523.0, "optB88-vdW": 498.0, "RPBE": 498.0}, {"member": "IrCp(CO)2", "note": "As the precursor lands, a ligand already lets go of much of its hold on the metal, so its binding includes that, and its first barriers aren't those of the whole molecule. Whether a search finds such a form is partly chance, and can make similar precursors' binding differ by over 2 eV. The precursor's carbon has no sink in the model's main runs, so any that stays shuts the face, and limits the growth by assumption. A lack of deposition by the precursor alone, or a window's upper end, is therefore no sign that it's stable. In the other limit, if its carbon can also become graphite with no barrier, which may be too easy, the precursor alone first goes on depositing at 450 °C in rev-vdW-DF2. Only bare C atoms and chains become graphite, so any other fragments can jam the face, and delay that by over 100 K.", "rev-vdW-DF2": 723.0, "r²SCAN+rVV10": 748.0, "optB88-vdW": 723.0, "RPBE": 673.0}, {"member": "IrH(CO)4", "note": "The precursor's carbon has no sink in the model's main runs, so any that stays shuts the face, and limits the growth by assumption. A lack of deposition by the precursor alone, or a window's upper end, is therefore no sign that it's stable. In the other limit, if its carbon can also become graphite with no barrier, which may be too easy, the precursor alone first goes on depositing at 75 °C in rev-vdW-DF2. Only bare C atoms and chains become graphite, so any other fragments can jam the face, and delay that by over 100 K.", "rev-vdW-DF2": 348.0, "r²SCAN+rVV10": 373.0, "optB88-vdW": 348.0, "RPBE": 348.0}]}, {"quantity": "the width of the film's window of self-limited growth up to 400 °C, in K (25 for each temperature in it)", "methods_and_checks": ["Our own mean-field simulations of thermal ALD on one face of the film, every 25 °C from 50 to 650 °C, with rate constants from plane-wave DFT: rev-vdW-DF2's structures and vibrations, and each functional's single points. Doses are 10 Pa of the precursor for 2 s and 100 Pa of each co-reactant for 10 s. optB88-vdW is close kin to rev-vdW-DF2, and RPBE has no dispersion, which can give a molecule a false barrier to landing. The model has only the film's own surface and buries free carbon only where a quantity says so, so it can miss the decomposition that ends a real window. It assumes that by-products never return, so that an uphill cycle can run, that a dose of Si or B limits itself, and that just one layer of a compound film can react in a cycle, and mixes freely. It also assumes that H and a co-reactant's own species don't crowd the precursor's, though in DFT's layers they do. Many windows rest on that, so a note gives rev-vdW-DF2's value with shared crowding where it differs. Each cycle has its own list of steps, whose choice can change a carbon-bearing precursor's growth hundreds of times, and decide whether there is any. A full layer can jam, since a step's products need their whole size in it, which can give a false lack of growth. Growth can be very sensitive to those sizes: making one residue 7% smaller cut one cycle's a hundredfold, and giving fragments that differ only in H their own sizes, in place of one, moved some onsets by over 200 K, in several functionals alike. Growth counts as the film's where it's near its composition, the precursor doesn't go on depositing with its residues, and no one foreign solid stays favoured, with over one atom a nm² of its foreign elements on the face, through all the doses (in unlimited growth, the precursor's) of the last cycle, or of most of the last ones where they swing. One usually is after some dose, so a real film may be impure. Growth doesn't count as self-limited where a longer dose of the precursor, or of a co-reactant with Al or Zn, was found to raise the deposit steeply, to several layers. All four functionals put every checked deposition from a halide, a carbonyl or RuO4 too far uphill, by about half of its enthalpy's mean size, so a lack of growth, or etching, may be false even where they agree. This model missed our pass mark against published processes (70% of each outcome right, and temperatures within 50 K, better than guessing their median and 75% in order). So did an earlier version, whose cases guided its changes. It ran at its own doses, on flat faces, and is fitted to no case, but wasn't built blind to any. Growth counted, self-limited or not, at any temperature that the paper tried, unless one foreign solid stayed favoured. The figures are rev-vdW-DF2's. Its new cases are too few for a pass. Of 6 processes that grew the metal, it grew it in 3, but all of those are just old cases with one more dose. In 6 that grew an oxide or a nitride, it grew no metal, but nothing else either. For 7 precursors, its temperatures of decomposition were a mean 219 K from the published ones (42% of the absolute temperature; +162 K with its sign), or 120 K (23%; +40 K) if their carbon can become graphite, against 85 K for guessing their median. Many of the published ones are only upper bounds, and one is disputed. On the old cases, which are no test of the changes, it grew the metal in 19 of the 24 that did (RPBE in 4, and rev-vdW-DF2 in 2 if every adsorbate crowds every other), and wrongly in 3 of the 11 that didn't. It was off by 78 K (16%; +58 K) in 18 lowest reported temperatures of growth, against 47 K for guessing, and by 267 K (50%; +255 K) in 8 of decomposition, or 126 K (24%; +37 K) with graphite, against 86 K. Temperatures outside 50 to 650 °C count as those ends, and without graphite 9 of the 15 precursors didn't decompose below 650 °C. Most of the processes that grew the metal burn the ligands of Ru, Rh or Ir, and none confirms the model's growth from a chloride, or of a silicide or an aluminide. The model also missed our pass mark on published processes for Co, Cu, Ni, Pt, W and four nitrides, with no silicide or aluminide among them. They were listed beforehand, but the model was then changed after runs on closely related cycles, and a few weren't calculated. In rev-vdW-DF2 it grew the metal in 13 of 15 that did (7 if every adsorbate crowds every other, and 4 in RPBE), though two of those were only a Cu precursor's own decomposition. The count stayed at 13 until more of nitrogen's steps were added, which made it 14, but that came after these results had been seen, so the gain is no test. It grew the metal in just 2 of 12 more that had been set aside as poorer tests. It grew a conducting nitride in 2 of 10 that did, and only from 450 °C. Of 28 that gave an oxide, another nitride or nothing, it wrongly grew the conductor in 11 (4 with that crowding), and nothing in 14. With O₂ or O₃ as the only co-reactant, all 12 processes of Co, Cu, Ni and W really gave oxides, but it gave the metal in 7. It was off by a mean 122 K (23% of the absolute temperature; +89 K with its sign) in 11 lowest reported temperatures of growth, most of all on the nitrides, against 79 K for guessing their median. In 11 temperatures of decomposition, many only bounds and none on Cu or Ni, it was off by 264 K (51%; +264 K), or 135 K (26%; +84 K) with graphite, against 66 K. Those figures count as 650 °C the 2 that didn't grow below that, and the 7 that didn't decompose (1 with graphite)."], "members": [{"member": "Ir(C2H4)2(acac)", "note": "With shared crowding, 50 K. The precursor's carbon has no sink in the model's main runs, so any that stays shuts the face, and limits the growth by assumption. A lack of deposition by the precursor alone, or a window's upper end, is therefore no sign that it's stable. In the other limit, if its carbon can also become graphite with no barrier, which may be too easy, the precursor alone first goes on depositing at 150 °C in rev-vdW-DF2. Only bare C atoms and chains become graphite, so any other fragments can jam the face, and delay that by over 100 K. At 275 °C in optB88-vdW the cycles don't settle, but swing, and their mean is given. Such swings need the model's uniform layer, and may not be real.", "rev-vdW-DF2": 0.0, "r²SCAN+rVV10": 0.0, "optB88-vdW": 0.0, "RPBE": 0.0}, {"member": "Ir(C2H4)2Cp", "note": "With shared crowding, 100 K. The precursor's carbon has no sink in the model's main runs, so any that stays shuts the face, and limits the growth by assumption. A lack of deposition by the precursor alone, or a window's upper end, is therefore no sign that it's stable. In the other limit, if its carbon can also become graphite with no barrier, which may be too easy, the precursor alone first goes on depositing at 400 °C in rev-vdW-DF2. Only bare C atoms and chains become graphite, so any other fragments can jam the face, and delay that by over 100 K. At 250 °C in r²SCAN+rVV10 the cycles don't settle, but swing, and their mean is given. Such swings need the model's uniform layer, and may not be real.", "rev-vdW-DF2": 0.0, "r²SCAN+rVV10": 25.0, "optB88-vdW": 25.0, "RPBE": 0.0}, {"member": "Ir(CH2CHCH2)(CO)3", "note": "The precursor's carbon has no sink in the model's main runs, so any that stays shuts the face, and limits the growth by assumption. A lack of deposition by the precursor alone, or a window's upper end, is therefore no sign that it's stable. In the other limit, if its carbon can also become graphite with no barrier, which may be too easy, the precursor alone first goes on depositing at 75 °C in rev-vdW-DF2. Only bare C atoms and chains become graphite, so any other fragments can jam the face, and delay that by over 100 K. ", "rev-vdW-DF2": 0.0, "r²SCAN+rVV10": 0.0, "optB88-vdW": 0.0, "RPBE": 0.0}, {"member": "Ir(CH2CHCH2)3", "note": "As the precursor lands, a ligand already lets go of much of its hold on the metal, so its binding includes that, and its first barriers aren't those of the whole molecule. Whether a search finds such a form is partly chance, and can make similar precursors' binding differ by over 2 eV. The precursor's carbon has no sink in the model's main runs, so any that stays shuts the face, and limits the growth by assumption. A lack of deposition by the precursor alone, or a window's upper end, is therefore no sign that it's stable. In the other limit, if its carbon can also become graphite with no barrier, which may be too easy, the precursor alone first goes on depositing at 200 °C in rev-vdW-DF2. Only bare C atoms and chains become graphite, so any other fragments can jam the face, and delay that by over 100 K.", "rev-vdW-DF2": 0.0, "r²SCAN+rVV10": 25.0, "optB88-vdW": 0.0, "RPBE": 0.0}, {"member": "Ir(CH2CHCHCH2)Cp", "note": "With shared crowding, 125 K. The precursor's carbon has no sink in the model's main runs, so any that stays shuts the face, and limits the growth by assumption. A lack of deposition by the precursor alone, or a window's upper end, is therefore no sign that it's stable. In the other limit, if its carbon can also become graphite with no barrier, which may be too easy, the precursor alone first goes on depositing at 475 °C in rev-vdW-DF2. Only bare C atoms and chains become graphite, so any other fragments can jam the face, and delay that by over 100 K. ", "rev-vdW-DF2": 0.0, "r²SCAN+rVV10": 50.0, "optB88-vdW": 0.0, "RPBE": 0.0}, {"member": "Ir(EtCp)(CO)2", "note": "With shared crowding, 50 K. At 525 and 575 °C in rev-vdW-DF2; 550 to 575 and 625 to 650 °C in r²SCAN+rVV10 the deposit rises in step with the precursor's dose, though the precursor alone deposits almost nothing. That run has only the shared steps, and may crowd the precursor's own O, N or Si differently, so either result may be false. As the precursor lands, a ligand already lets go of much of its hold on the metal, so its binding includes that, and its first barriers aren't those of the whole molecule. Whether a search finds such a form is partly chance, and can make similar precursors' binding differ by over 2 eV. The precursor's carbon has no sink in the model's main runs, so any that stays shuts the face, and limits the growth by assumption. A lack of deposition by the precursor alone, or a window's upper end, is therefore no sign that it's stable. In the other limit, if its carbon can also become graphite with no barrier, which may be too easy, the precursor alone first goes on depositing at 225 °C in rev-vdW-DF2. Only bare C atoms and chains become graphite, so any other fragments can jam the face, and delay that by over 100 K. Growth counts as self-limited at 275 to 325 and 375 to 500 °C in rev-vdW-DF2; 325 to 450 °C in optB88-vdW, though it's unlimited at a lower temperature. Only thresholds tell the two apart, so it may still rise in step with the dose. ", "rev-vdW-DF2": 0.0, "r²SCAN+rVV10": 0.0, "optB88-vdW": 25.0, "RPBE": 0.0}, {"member": "Ir(EtCp)(chd)", "note": "The precursor's carbon has no sink in the model's main runs, so any that stays shuts the face, and limits the growth by assumption. A lack of deposition by the precursor alone, or a window's upper end, is therefore no sign that it's stable. In the other limit, if its carbon can also become graphite with no barrier, which may be too easy, the precursor alone first goes on depositing at 350 °C in rev-vdW-DF2. Only bare C atoms and chains become graphite, so any other fragments can jam the face, and delay that by over 100 K.", "rev-vdW-DF2": 0.0, "r²SCAN+rVV10": 0.0, "optB88-vdW": 0.0, "RPBE": 0.0}, {"member": "Ir(EtCp)(cod)", "note": "The precursor's carbon has no sink in the model's main runs, so any that stays shuts the face, and limits the growth by assumption. A lack of deposition by the precursor alone, or a window's upper end, is therefore no sign that it's stable. In the other limit, if its carbon can also become graphite with no barrier, which may be too easy, the precursor alone first goes on depositing at 350 °C in rev-vdW-DF2. Only bare C atoms and chains become graphite, so any other fragments can jam the face, and delay that by over 100 K.", "rev-vdW-DF2": 0.0, "r²SCAN+rVV10": 0.0, "optB88-vdW": 0.0, "RPBE": 0.0}, {"member": "Ir(Me-amd)(CO)2", "note": "The precursor's carbon has no sink in the model's main runs, so any that stays shuts the face, and limits the growth by assumption. A lack of deposition by the precursor alone, or a window's upper end, is therefore no sign that it's stable. In the other limit, if its carbon can also become graphite with no barrier, which may be too easy, the precursor alone first goes on depositing at 175 °C in rev-vdW-DF2. Only bare C atoms and chains become graphite, so any other fragments can jam the face, and delay that by over 100 K. Growth counts as self-limited at 200 °C in rev-vdW-DF2, though it's unlimited at a lower temperature. Only thresholds tell the two apart, so it may still rise in step with the dose. At 250 to 275 °C in rev-vdW-DF2; 100 and 325 °C in r²SCAN+rVV10 the cycles don't settle, but swing, and their mean is given. Such swings need the model's uniform layer, and may not be real.", "rev-vdW-DF2": 0.0, "r²SCAN+rVV10": 25.0, "optB88-vdW": 0.0, "RPBE": 0.0}, {"member": "Ir(MeCp)(chd)", "note": "The precursor's carbon has no sink in the model's main runs, so any that stays shuts the face, and limits the growth by assumption. A lack of deposition by the precursor alone, or a window's upper end, is therefore no sign that it's stable. In the other limit, if its carbon can also become graphite with no barrier, which may be too easy, the precursor alone first goes on depositing at 425 °C in rev-vdW-DF2. Only bare C atoms and chains become graphite, so any other fragments can jam the face, and delay that by over 100 K.", "rev-vdW-DF2": 0.0, "r²SCAN+rVV10": 0.0, "optB88-vdW": 0.0, "RPBE": 0.0}, {"member": "Ir(MeCp)(cod)", "note": "The precursor's carbon has no sink in the model's main runs, so any that stays shuts the face, and limits the growth by assumption. A lack of deposition by the precursor alone, or a window's upper end, is therefore no sign that it's stable. In the other limit, if its carbon can also become graphite with no barrier, which may be too easy, the precursor alone first goes on depositing at 400 °C in rev-vdW-DF2. Only bare C atoms and chains become graphite, so any other fragments can jam the face, and delay that by over 100 K.", "rev-vdW-DF2": 0.0, "r²SCAN+rVV10": 0.0, "optB88-vdW": 0.0, "RPBE": 0.0}, {"member": "Ir(acac)(CO)2", "note": "With shared crowding, 50 K. The precursor's carbon has no sink in the model's main runs, so any that stays shuts the face, and limits the growth by assumption. A lack of deposition by the precursor alone, or a window's upper end, is therefore no sign that it's stable. In the other limit, if its carbon can also become graphite with no barrier, which may be too easy, the precursor alone first goes on depositing at 175 °C in rev-vdW-DF2. Only bare C atoms and chains become graphite, so any other fragments can jam the face, and delay that by over 100 K. At 275 °C in rev-vdW-DF2; 275 °C in optB88-vdW the cycles don't settle, but swing, and their mean is given. Such swings need the model's uniform layer, and may not be real.", "rev-vdW-DF2": 0.0, "r²SCAN+rVV10": 0.0, "optB88-vdW": 0.0, "RPBE": 0.0}, {"member": "Ir(acac)3", "note": "The precursor's carbon has no sink in the model's main runs, so any that stays shuts the face, and limits the growth by assumption. A lack of deposition by the precursor alone, or a window's upper end, is therefore no sign that it's stable. In the other limit, if its carbon can also become graphite with no barrier, which may be too easy, the precursor alone first goes on depositing at 225 °C in rev-vdW-DF2. Only bare C atoms and chains become graphite, so any other fragments can jam the face, and delay that by over 100 K.", "rev-vdW-DF2": 0.0, "r²SCAN+rVV10": 0.0, "optB88-vdW": 0.0, "RPBE": 0.0}, {"member": "Ir(cod)Cp", "note": "The precursor's carbon has no sink in the model's main runs, so any that stays shuts the face, and limits the growth by assumption. A lack of deposition by the precursor alone, or a window's upper end, is therefore no sign that it's stable. In the other limit, if its carbon can also become graphite with no barrier, which may be too easy, the precursor alone first goes on depositing at 450 °C in rev-vdW-DF2. Only bare C atoms and chains become graphite, so any other fragments can jam the face, and delay that by over 100 K.", "rev-vdW-DF2": 0.0, "r²SCAN+rVV10": 0.0, "optB88-vdW": 0.0, "RPBE": 0.0}, {"member": "Ir(hfac)(CO)2", "note": "With shared crowding, 25 K. The precursor's carbon has no sink in the model's main runs, so any that stays shuts the face, and limits the growth by assumption. A lack of deposition by the precursor alone, or a window's upper end, is therefore no sign that it's stable. In the other limit, if its carbon can also become graphite with no barrier, which may be too easy, the precursor alone still stops up to 650 °C in rev-vdW-DF2. Other residues, or fragments that don't reach bare C, can still shut the face, so that is no sign of stability either. ", "rev-vdW-DF2": 0.0, "r²SCAN+rVV10": 0.0, "optB88-vdW": 0.0, "RPBE": 0.0}, {"member": "IrCl(CO)3", "note": "With shared crowding, 50 K. The precursor's carbon has no sink in the model's main runs, so any that stays shuts the face, and limits the growth by assumption. A lack of deposition by the precursor alone, or a window's upper end, is therefore no sign that it's stable. In the other limit, if its carbon can also become graphite with no barrier, which may be too easy, the precursor alone first goes on depositing at 200 °C in rev-vdW-DF2. Only bare C atoms and chains become graphite, so any other fragments can jam the face, and delay that by over 100 K. IrCl3 (which is assumed to be as volatile as IrI3) leaves as fast as its vapour pressure in the model allows at 525 to 600 °C in rev-vdW-DF2; 575 to 650 °C in r²SCAN+rVV10; 550 to 650 °C in optB88-vdW. That rate is an upper bound, and the pressure can be several powers of ten off, so any etching, onset or end of growth there is unsure. At 200 °C in optB88-vdW the face grows under a layer of IrCl3*, whose volatility is assumed and whose size is rough, so that growth may be false.", "rev-vdW-DF2": 25.0, "r²SCAN+rVV10": 25.0, "optB88-vdW": 0.0, "RPBE": 0.0}, {"member": "IrCl3", "note": "In rev-vdW-DF2, if it is as volatile as IrI3, IrCl3's dose is over 10,000 times its vapour pressure at 50 to 600 °C, so it would probably just condense there. The model doesn't let it, so any growth there may be false. Whether the film grows up to 400 °C in rev-vdW-DF2 is reversed if a metal atom can join or leave the film with one halogen, as at a kink.", "rev-vdW-DF2": 0.0, "r²SCAN+rVV10": 0.0, "optB88-vdW": 0.0, "RPBE": 0.0}, {"member": "IrCp(CO)2", "note": "As the precursor lands, a ligand already lets go of much of its hold on the metal, so its binding includes that, and its first barriers aren't those of the whole molecule. Whether a search finds such a form is partly chance, and can make similar precursors' binding differ by over 2 eV. The precursor's carbon has no sink in the model's main runs, so any that stays shuts the face, and limits the growth by assumption. A lack of deposition by the precursor alone, or a window's upper end, is therefore no sign that it's stable. In the other limit, if its carbon can also become graphite with no barrier, which may be too easy, the precursor alone first goes on depositing at 450 °C in rev-vdW-DF2. Only bare C atoms and chains become graphite, so any other fragments can jam the face, and delay that by over 100 K.", "rev-vdW-DF2": 0.0, "r²SCAN+rVV10": 0.0, "optB88-vdW": 0.0, "RPBE": 0.0}, {"member": "IrF6", "note": "IrF4 leaves as fast as its vapour pressure in the model allows at 50 °C in optB88-vdW. That rate is an upper bound, and the pressure can be several powers of ten off, so any etching, onset or end of growth there is unsure. Up to 400 °C the film is etched as IrF4 in only some functionals (325 to 400 °C in RPBE), so that may be their error.", "rev-vdW-DF2": 0.0, "r²SCAN+rVV10": 0.0, "optB88-vdW": 0.0, "RPBE": 0.0}, {"member": "IrH(CO)4", "note": "The precursor's carbon has no sink in the model's main runs, so any that stays shuts the face, and limits the growth by assumption. A lack of deposition by the precursor alone, or a window's upper end, is therefore no sign that it's stable. In the other limit, if its carbon can also become graphite with no barrier, which may be too easy, the precursor alone first goes on depositing at 75 °C in rev-vdW-DF2. Only bare C atoms and chains become graphite, so any other fragments can jam the face, and delay that by over 100 K.", "rev-vdW-DF2": 0.0, "r²SCAN+rVV10": 0.0, "optB88-vdW": 0.0, "RPBE": 0.0}, {"member": "IrH(PF3)4", "note": "With shared crowding, 75 K. ", "rev-vdW-DF2": 0.0, "r²SCAN+rVV10": 0.0, "optB88-vdW": 0.0, "RPBE": 0.0}], "agreement": {"margin": 25.0, "all methods but RPBE": {"on_each_member's_sign": {"agree": 0, "disagree": 0, "too_close_to_tell": 21}, "on_each_pair's_order": {"agree": 0, "disagree": 0, "too_close_to_tell": 210}}, "all methods": {"on_each_member's_sign": {"agree": 0, "disagree": 0, "too_close_to_tell": 21}, "on_each_pair's_order": {"agree": 0, "disagree": 0, "too_close_to_tell": 210}}, "r²SCAN+rVV10 against rev-vdW-DF2": {"on_each_member's_sign": {"agree": 0, "disagree": 0, "too_close_to_tell": 21}, "on_each_pair's_order": {"agree": 0, "disagree": 0, "too_close_to_tell": 210}, "mean_difference": 5.95, "mean_absolute_difference_as_percent_of_the_mean_size": null, "mean_absolute_difference_in_changes_between_members_as_percent_of_their_mean_size": null}, "optB88-vdW against rev-vdW-DF2": {"on_each_member's_sign": {"agree": 0, "disagree": 0, "too_close_to_tell": 21}, "on_each_pair's_order": {"agree": 0, "disagree": 0, "too_close_to_tell": 210}, "mean_difference": 1.19, "mean_absolute_difference_as_percent_of_the_mean_size": null, "mean_absolute_difference_in_changes_between_members_as_percent_of_their_mean_size": null}, "RPBE against rev-vdW-DF2": {"on_each_member's_sign": {"agree": 0, "disagree": 0, "too_close_to_tell": 21}, "on_each_pair's_order": {"agree": 0, "disagree": 0, "too_close_to_tell": 210}, "mean_difference": -1.19, "mean_absolute_difference_as_percent_of_the_mean_size": null, "mean_absolute_difference_in_changes_between_members_as_percent_of_their_mean_size": null}}}]}